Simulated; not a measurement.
{"film": "amorphous In–Ga–Zn oxide (In:Ga:Zn = 1:3:2)", "defect": "an oxygen vacancy", "series": "Oxygen vacancies in amorphous In–Ga–Zn oxide (In:Ga:Zn = 1:3:2), from site to site", "method": "Plane-wave PAW DFT in our DFT code, at the one k-point (¼, ¼, ¼) and at the film's own fixed lattice. r²SCAN found the structures, with the middle of a smooth cutoff at 330 eV in the searches and then at 540 eV. HSE06, DD-PBE0 and HISS are single points at those structures, at 510 eV. DD-PBE0 has 1/ε∞ = 0.294 of exact exchange, by the film's calculated ε∞, and HISS is a double range-separated hybrid. An even number of electrons was relaxed without spin, and then tested for a lower magnetic state in r²SCAN, but in the hybrids only at saddles with a narrow gap. \"HSE06, relaxed\" is no single point, but has each structure converged again in HSE06. At each charge DFT relaxed starting structures about the site, and for a full shell that stayed there a learned potential proposed more. The lowest form at the site was taken, which needn't be the lowest in the cell. Where hops were searched, it then settled, step by step, into any lower minimum that it reaches with its electrons kept, either over less than 0.2 eV or, if that minimum is no hop away, by a way no higher than its lowest hop. Values are for the settled form unless they say otherwise. A vacancy lies at that O site of the perfect film which is left over when all O are matched to those by the least movement, so it can move while trapped electrons stay on some of the same metals. An ionised one often settles at another site, and its main level then includes that move. Annealing, which wasn't done, would let an ionised one find lower sites and the glass close up further about it, and so raise its levels. A hop moves an O or H by over 1.5 Å to another site, or changes what an H is bonded to. It keeps any trapped electrons at every minimum and saddle on its way, and in r²SCAN has a barrier back of at least 0.15 eV. Its barrier is r²SCAN's highest saddle over the start, with no zero-point energy or correction for images. Where it has several, those within 0.1 eV of that one were tested too, and some lower ones, as where its prefactor is large. Its rate adds the waiting time over any of them that lengthens the wait by a quarter or more in some method. An untested one may still be the slowest. A rate is along that one way, and counts no time in any minimum but the start. A hop's end may fall further. A single hop may be undone, so these aren't the activation energies of diffusion. Climbing-image nudged elastic bands (NEBs) ran towards the likeliest neighbouring minima. A saddle was sought at each hump, and any that converged was relaxed down both sides, until saddles, or NEBs with no hump, joined the two ends, or a few rounds had run. The lowest hops found are given, with each sort of end in turn. Rates are from harmonic transition-state theory with quantum modes and no thermal expansion, times Skodje and Truhlar's tunnelling factor for a parabolic barrier. A prefactor is one saddle's rate divided by exp(−barrier/kT), so it includes the zero-point energy, which the barrier leaves out. Every method's rate has r²SCAN's prefactor, in which any other mode within 15 cm⁻¹ of zero counts as 15. The modes are the whole cell's, at the lower cutoff. Structures and charges are r²SCAN's. In, Ga and Zn count as bonded to O within 2.65, 2.35 and 2.5 Å, and to H within 2.45, 2.2 and 2.25. A bond to O is broken or made if it passes that by 0.15 Å on both sides. Coordinates are in Å from the O, the vacant site, the H or the middle of two H.", "film's_making": "The film is modelled by 8 cubic, periodic and stoichiometric cells of 168 atoms, with no surface and no hydrogen of their own. A learned potential cooled each from a melt, at 10 K/ps from 1,900 to 700 K, at no pressure. r²SCAN relaxed the cells to zero pressure, though a cube keeps a shear stress of about 1 GPa, and aged them: it put a vacancy (neutral, and +2) or a proton at each O, or a hydride beside each metal atom, relaxed, undid that and relaxed again, and kept any form that was over 0.04 eV lower with no O–O or metal–metal bond. A wider search can still find lower ones. A sputtered or ALD film isn't made so, and its structure may differ.", "known_errors": "At 34 sites r²SCAN's search was repeated with twice the effort and another seed. Of their 50 lowest barriers, 37 stayed within 0.05 eV. The rest moved by a median of 24%, and three several-fold, mostly as the defect began in another form. At the full cutoff and with opposite finite differences, 12 hops' r²SCAN prefactors moved by 0.08 of a decade (root mean square; 20%), but the harmonic approximation itself wasn't tested. Converged again in cells eight times as large, in r²SCAN at the lower cutoff, 61 barriers moved by 0.10 eV (root mean square; 12% of their mean), and most where the defect rearranges the film widely. Nine more had saddles whose filled level lay over r²SCAN's conduction edge or within 0.3 eV of it, and at least four of those ionised. Even with their electrons kept at the defect, the nine fell by 25% on average (17% in HSE06 at those structures), and two by over 75%. At the same structures, 31 r²SCAN barriers differed in VASP by 0.05 eV (root mean square; 6%). Against the RPA at the same structures, 36 barriers of defects with H were on average 12% lower in r²SCAN, and 7 to 8% in HSE06 and DD-PBE0, while HISS's scattered by 12%. For 24 of bare vacancies, the root mean square difference was 5% in HSE06 and DD-PBE0, 10% in r²SCAN and 14% in HISS. ", "lab_check": "We found no measured barrier or rate that is known to be this defect's, so these values are unchecked. Models of films' anneals and transistors' drift that were built on like calculations have missed their tests against measurements.", "cell": {"atoms": "In12 Ga36 Zn24 O96", "side_Å": 12.89, "film's_density_g/cm³": 5.48}, "site": "cell 5, site 123 (InGa2), an O that was chosen at random, apart from its cell's others", "charges": [{"charge": "+2", "start": {"vacant_O_site_in_the_perfect_film": {"its_metals_(and_how_many_O_each_has)": "Ga at 1.86 Å (4 O), Ga at 1.89 Å (5 O), In at 2.19 Å (5 O)", "Bader_charge_e": -1.33, "electron's_potential_energy_over_the_mean_at_O_eV": -0.1}}, "search": "12 relaxations at neighbouring places, 17 NEBs and 24 saddles", "hops": [{"hop": "the vacancy moves", "saddles_on_the_way": 2, "at_the_highest": "a rearrangement on the way", "film's_change": {"furthest_move": "O by 1.96 Å", "move_over_0.5_Å": "3 O and 2 Ga", "bonds_broken": "1 In–O and 3 Ga–O", "bonds_made": "3 Ga–O"}, "saddle": {"its_unstable_mode_moves_most": "Ga", "moving_O's_metals": "Ga at 1.83 Å (4 O), In at 2.04 Å (5 O), Zn at 2.42 Å (5 O)", "atoms_within_3.5_Å_of_the_moving_O_xyz": "O 0.00 0.00 0.00; Ga 0.80 -0.34 -1.62; In -0.79 1.78 0.62; Zn 1.59 -1.33 1.26; O 2.46 -0.55 -0.53; O -0.81 -0.59 -2.54; Ga -1.13 -2.40 1.03; O -0.02 -1.77 2.32; O 0.55 2.15 2.21; O -2.82 1.28 -0.89; O -2.24 1.22 2.06; Ga -1.99 0.85 -2.46; O -2.66 -1.47 1.31", "imaginary_wavenumber_cm⁻¹": 82}, "end": {"metals_about_the_emptied_site": "InGa2Zn"}, "end_over_the_start_eV": {"r²SCAN": -0.02, "HSE06": -0.12, "DD-PBE0": -0.15, "HISS": -0.23, "HSE06, relaxed": -0.12}, "barrier_eV": {"r²SCAN": 0.49, "HSE06": 0.5, "DD-PBE0": 0.51, "HISS": 0.49, "HSE06, relaxed": 0.47}, "barrier's_range_across_methods": {"eV": 0.04, "percent_of_their_mean": 8}, "repeats": [{"method": "Exact exchange with RPA correlation in our DFT code, on r²SCAN's orbitals, with a screening cutoff of 200 eV and at the same k-point and structures. The program warns of so coarse a mesh, but in one InGaZnO₄ cell a 2×2×2 one moved a level and two barriers by under 0.01 eV (about 1% of a barrier).", "barrier_eV": 0.55}], "zero-point_change_eV": 0.0, "rates": {"100 °C": {"prefactor_THz": 8.0, "log10_of_the_rate_per_second": {"r²SCAN": 6.2, "HSE06": 6.1, "DD-PBE0": 6.1, "HISS": 6.2, "HSE06, relaxed": 6.6}, "range_in_decades": 0.5}, "250 °C": {"prefactor_THz": 8.6, "log10_of_the_rate_per_second": {"r²SCAN": 8.2, "HSE06": 8.1, "DD-PBE0": 8.0, "HISS": 8.2, "HSE06, relaxed": 8.4}, "range_in_decades": 0.4}, "400 °C": {"prefactor_THz": 9.0, "log10_of_the_rate_per_second": {"r²SCAN": 9.3, "HSE06": 9.2, "DD-PBE0": 9.2, "HISS": 9.2, "HSE06, relaxed": 9.4}, "range_in_decades": 0.3}}}, {"hop": "the vacancy moves", "saddles_on_the_way": 2, "film's_change": {"furthest_move": "O by 2.18 Å", "move_over_0.5_Å": "4 O, 1 Zn, 1 In and 1 Ga", "bonds_broken": "1 In–O and 3 Zn–O", "bonds_made": "1 In–O and 2 Zn–O"}, "saddle": {"its_unstable_mode_moves_most": "O", "moving_O's_metals": "Ga at 1.83 Å (4 O), Ga at 1.84 Å (4 O), Zn at 2.38 Å (4 O)", "atoms_within_3.5_Å_of_the_moving_O_xyz": "O 0.00 0.00 0.00; Ga 1.54 0.96 -0.28; Ga -1.03 -0.53 -1.43; Zn -0.11 -1.56 1.80; O -2.41 -0.78 -0.10; O 0.50 -0.42 -2.59; O 1.20 2.25 1.00; In -2.38 1.25 0.78; O 1.12 -0.38 2.65; Ga 0.66 1.40 2.62; O 3.05 0.08 0.34; O -1.17 1.64 2.45; Zn 2.04 -1.78 -1.70; O 2.13 1.78 -1.83; O 0.09 -3.35 1.00", "imaginary_wavenumber_cm⁻¹": 81}, "end": {"metals_about_the_emptied_site": "Ga2Zn2"}, "end_over_the_start_eV": {"r²SCAN": 0.02, "HSE06": -0.12, "DD-PBE0": -0.18, "HISS": -0.35, "HSE06, relaxed": -0.14}, "barrier_eV": {"r²SCAN": 0.51, "HSE06": 0.54, "DD-PBE0": 0.54, "HISS": 0.56, "HSE06, relaxed": 0.53}, "barrier's_range_across_methods": {"eV": 0.04, "percent_of_their_mean": 8}, "zero-point_change_eV": 0.0, "rates": {"100 °C": {"prefactor_THz": 3.2, "log10_of_the_rate_per_second": {"r²SCAN": 5.6, "HSE06": 5.2, "DD-PBE0": 5.2, "HISS": 5.0, "HSE06, relaxed": 5.4}, "range_in_decades": 0.6}, "250 °C": {"prefactor_THz": 3.4, "log10_of_the_rate_per_second": {"r²SCAN": 7.6, "HSE06": 7.3, "DD-PBE0": 7.3, "HISS": 7.2, "HSE06, relaxed": 7.5}, "range_in_decades": 0.4}, "400 °C": {"prefactor_THz": 3.5, "log10_of_the_rate_per_second": {"r²SCAN": 8.7, "HSE06": 8.5, "DD-PBE0": 8.5, "HISS": 8.4, "HSE06, relaxed": 8.6}, "range_in_decades": 0.3}}}, {"hop": "the vacancy moves", "saddles_on_the_way": 1, "film's_change": {"furthest_move": "O by 2.47 Å", "move_over_0.5_Å": "4 O, 3 Zn and 2 Ga", "bonds_broken": "1 In–O, 3 Ga–O and 2 Zn–O", "bonds_made": "1 In–O, 2 Ga–O and 1 Zn–O"}, "saddle": {"its_unstable_mode_moves_most": "O", "moving_O's_metals": "Ga at 1.98 Å (5 O), In at 2.03 Å (4 O), Ga at 2.22 Å (5 O)", "atoms_within_3.5_Å_of_the_moving_O_xyz": "O 0.00 0.00 0.00; Ga 0.06 1.53 -1.25; In 0.23 -1.23 1.60; Ga -0.95 -1.37 -1.46; O -0.55 0.13 -2.49; O -2.22 -1.49 -0.15; O -0.11 2.98 0.01; O 1.84 1.79 -1.68; In -1.56 2.32 1.32; O 0.29 -2.72 -1.72; O 0.69 -3.23 0.90; Ga -3.40 -0.08 -0.42", "imaginary_wavenumber_cm⁻¹": 74}, "end": {"metals_about_the_emptied_site": "InGaZn2"}, "end_over_the_start_eV": {"r²SCAN": -0.97, "HSE06": -1.1, "DD-PBE0": -1.21, "HISS": -1.45, "HSE06, relaxed": -1.1}, "barrier_eV": {"r²SCAN": 0.73, "HSE06": 0.71, "DD-PBE0": 0.71, "HISS": 0.75, "HSE06, relaxed": 0.7}, "barrier's_range_across_methods": {"eV": 0.05, "percent_of_their_mean": 6}, "zero-point_change_eV": -0.01, "rates": {"100 °C": {"prefactor_THz": 51.0, "log10_of_the_rate_per_second": {"r²SCAN": 3.9, "HSE06": 4.2, "DD-PBE0": 4.1, "HISS": 3.6, "HSE06, relaxed": 4.2}, "range_in_decades": 0.6}, "250 °C": {"prefactor_THz": 54.0, "log10_of_the_rate_per_second": {"r²SCAN": 6.7, "HSE06": 6.9, "DD-PBE0": 6.9, "HISS": 6.5, "HSE06, relaxed": 7.0}, "range_in_decades": 0.4}, "400 °C": {"prefactor_THz": 56.0, "log10_of_the_rate_per_second": {"r²SCAN": 8.3, "HSE06": 8.5, "DD-PBE0": 8.4, "HISS": 8.2, "HSE06, relaxed": 8.5}, "range_in_decades": 0.3}}}]}, {"charge": "0", "start": {"vacant_O_site_in_the_perfect_film": {"its_metals_(and_how_many_O_each_has)": "Ga at 1.86 Å (4 O), Ga at 1.89 Å (5 O), In at 2.19 Å (5 O)", "Bader_charge_e": -1.33, "electron's_potential_energy_over_the_mean_at_O_eV": -0.1}, "trapped_electrons": {"of_the_highest_filled_level": "In with 3 O has 25% (and gains 0.79 e), Ga with 4 O has 14% (and gains 0.36 e)", "closest_of_those_metals": "In–Ga at 2.74 Å, against 3.12 in the perfect film"}}, "search": "13 relaxations at neighbouring places, 18 NEBs and 21 saddles", "ionising": "It can give electrons to the conduction band. In r²SCAN the lowest such way found has its top 1.11 eV over the start. That is only an upper bound, and has no rate, since the band lies well over its true edge at this k-point.", "hops": [{"hop": "the vacancy moves", "saddles_on_the_way": 2, "film's_change": {"furthest_move": "O by 2.30 Å", "move_over_0.5_Å": "3 O, 1 Ga and 1 In", "bonds_broken": "1 In–O and 2 Ga–O", "bonds_made": "1 In–O and 2 Ga–O"}, "saddle": {"its_unstable_mode_moves_most": "O", "moving_O's_metals": "Ga at 1.89 Å (4 O), In at 1.98 Å (4 O), In at 2.63 Å (4 O)", "atoms_within_3.5_Å_of_the_moving_O_xyz": "O 0.00 0.00 0.00; Ga -0.27 1.05 -1.55; In -0.04 -1.54 1.23; In -1.74 1.90 0.55; O -0.77 -0.40 -2.75; O 1.42 1.57 -2.10; O -2.44 -1.78 -0.56; Ga -1.44 -1.97 -2.07; O 1.17 -1.18 2.87; O -1.80 1.34 2.66", "imaginary_wavenumber_cm⁻¹": 166}, "end": {"trapped_electrons": {"of_the_highest_filled_level": "Ga with 3 O has 18% (and gains 0.62 e), In with 4 O has 14% (and gains 0.55 e)", "closest_of_those_metals": "Ga–In at 2.79 Å, against 3.54 in the perfect film"}, "metals_about_the_emptied_site": "In2Ga"}, "end_over_the_start_eV": {"r²SCAN": -0.47, "HSE06": -0.42, "DD-PBE0": -0.41, "HISS": -0.41, "HSE06, relaxed": -0.42}, "barrier_eV": {"r²SCAN": 1.1, "HSE06": 1.22, "DD-PBE0": 1.28, "HISS": 1.35, "HSE06, relaxed": 1.23}, "barrier's_range_across_methods": {"eV": 0.25, "percent_of_their_mean": 20}, "repeats": [{"method": "Exact exchange with RPA correlation in our DFT code, on r²SCAN's orbitals, with a screening cutoff of 200 eV and at the same k-point and structures. The program warns of so coarse a mesh, but in one InGaZnO₄ cell a 2×2×2 one moved a level and two barriers by under 0.01 eV (about 1% of a barrier).", "barrier_eV": 1.3}], "zero-point_change_eV": -0.05, "rates": {"100 °C": {"prefactor_THz": 110.0, "log10_of_the_rate_per_second": {"HSE06": -2.4, "DD-PBE0": -3.2, "HISS": -4.2, "HSE06, relaxed": -2.5}, "range_in_decades": 1.8}, "250 °C": {"prefactor_THz": 97.0, "log10_of_the_rate_per_second": {"HSE06": 2.2, "DD-PBE0": 1.7, "HISS": 1.0, "HSE06, relaxed": 2.2}, "range_in_decades": 1.2}, "400 °C": {"prefactor_THz": 92.0, "log10_of_the_rate_per_second": {"HSE06": 4.8, "DD-PBE0": 4.4, "HISS": 3.9, "HSE06, relaxed": 4.8}, "range_in_decades": 1.0}}, "notes": ["At the saddle, in r²SCAN, the highest filled level lies over the conduction edge or within 0.3 eV of it, so in a larger cell the band may take its electrons."]}]}], "note_on_the_runs": "A run of rough relaxations has up to four, with the time of all and the steps of the longest.", "run_times": ["rough r²SCAN relaxations of a search, in our DFT code, 7 runs (167 atoms): 114 to 606 s each on 8 vCPUs (AMD EPYC).", "rough r²SCAN bands, with their saddles and descents, in our DFT code, 35 runs (167 atoms): 188 to 1,916 s each on 8 vCPUs (AMD EPYC).", "r²SCAN saddle search and single point, in our DFT code, 5 runs (167 atoms): 209 to 318 s each on 8 vCPUs (AMD EPYC).", "single points in HSE06, DD-PBE0, HISS, with the search for lower states, in our DFT code (167 atoms): 61 s on one H100.", "HSE06 saddle search and single point, in our DFT code, 3 runs (167 atoms): 33 to 49 s each on one H200.", "r²SCAN relaxation and single point, in our DFT code, 4 runs (167 atoms): 189 to 289 s each on 8 vCPUs (AMD EPYC).", "single points in HSE06, DD-PBE0, HISS, with the search for lower states, in our DFT code, 7 runs (167 atoms): 36 to 109 s each on one H200.", "HSE06 relaxation and single point, in our DFT code, 4 runs (167 atoms): 19 to 29 s each on one H200.", "the whole cell's rough r²SCAN force constants, by finite differences, in our DFT code, 6 runs (167 atoms): 165 to 181 s each on one H200.", "HSE06 saddle search and single point, in our DFT code (167 atoms): 35 s on one H100.", "single point with r²SCAN, then the RPA, in our DFT code, 4 runs (167 atoms): 86 to 89 s each on one H200."]}